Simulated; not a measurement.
{"formula": "Li6AsS5At", "space_group": "P1", "property": "band gap", "method": {"name": "HSE06, without phonons or spin–orbit coupling, but for the values that name the coupling", "program": "dft", "known_error": "We have no test against measurement on compounds of Po or At, and in our tests on 56 of Tl, Pb or Bi, HSE06 without spin–orbit coupling missed the measured gap by 0.5 eV on average, and was usually too wide."}, "notes": ["The change that spin–orbit coupling makes to the gap is from HSE06 made self-consistent with it.", "In our tests on 16 gaps under 4 eV, HSE06 with the coupling was 0.2 eV narrower than measured on average, and it can be 1 eV narrower in an ionic crystal.", "The remaining notes are on the crystal's structure and ground state.", "Nearly all the compounds of At from which the hull is built are copies of like elements' compounds, so a missing competing phase is likelier than usual.", "Spin–orbit coupling, left out unless a result names it, is strong in At. In our r²SCAN tests it raised four astatides' formation energies by 0.2 eV per At atom, lowered KAtF₄'s by as much, and narrowed the astatides' gaps by up to 0.9 eV."], "structure": {"cell": {"a": 7.22, "b": 7.283, "c": 7.275, "alpha": 60.8, "beta": 60.71, "gamma": 60.24}, "sites": [["Li", "1a", 0, 0, 0], ["Li", "1a", 0.0046, 0.5397, 0.6105], ["Li", "1a", 0.4836, 0.5571, 0.6197], ["Li", "1a", 0.4902, 0.1467, 0.0083], ["Li", "1a", 0.6214, 0.5331, 0.0196], ["Li", "1a", 0.9863, 0.179, 0.4768], ["As", "1a", 0.5263, 0.0639, 0.5312], ["S", "1a", 0.3937, 0.9521, 0.4078], ["S", "1a", 0.408, 0.4273, 0.4147], ["S", "1a", 0.4062, 0.9387, 0.8929], ["S", "1a", 0.7721, 0.3179, 0.7842], ["S", "1a", 0.8921, 0.9425, 0.4037], ["At", "1a", 0.0354, 0.5556, 0.0194]], "relaxed_in": "r²SCAN", "starting_structure": "a guess, made by putting other elements into another crystal's structure, with its cell estimated from like compounds, by learned potentials and a fit to DFT's volumes"}, "values": {"band_gap_eV": 2.28, "gap_type": "direct", "valence_top_at": "Γ", "conduction_bottom_at": "Γ", "least_direct_gap_eV": 2.28, "band_gap_with_spin_orbit_eV": 1.83, "least_direct_gap_with_spin_orbit_eV": 1.83}, "ground_state": {"method": "r²SCAN", "program": "dft", "energy_above_hull_meV_per_atom": 0, "band_gap_eV": 1.6, "band_gap_with_spin_orbit_eV": 1.2, "magnetic_order": "none"}, "run_times": {"this_property": ["HSE06 single point with band energies (13 atoms, 48 k-points, bands at 4 k-points): 64 s on 16 vCPUs (Intel Xeon).", "HSE06 single point (13 atoms, 3×3×3 k-mesh): 21 s on 16 vCPUs (Intel Xeon).", "HSE06+SOC single point (13 atoms, 3×3×3 k-mesh): 5.8 min on 16 vCPUs (Intel Xeon).", "Together these used 1.9 vCPU-hours."]}}